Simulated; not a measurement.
{"material": "P6₃/mmc Co(10-11) on I-42m Cu₂HgSiTe₄(110)", "family": "metals on semiconductors and insulators", "design": {"substrate": "Cu2HgSiTe4", "film": "Co", "fit": 1}, "method": "One abrupt interface between two stoichiometric slabs in vacuum, at 0 K, with the film strained to the substrate. Each crystal was relaxed beforehand in r²SCAN+rVV10 in VASP. The learned potential PET-MAD ranked its faces and endings, and with D3 chose the arrangement, and but for a ferromagnet set the film's thinning and inner displacements and each slab's far face, which DFT holds as they are. r²SCAN+rVV10 in our DFT code (PAW, 480 eV, dipole correction) relaxed up to 6 Å on each side of the interface, and the same atoms of each slab alone, for up to three pairs of endings. The values are those of the pair with the highest work of separation less what its two cuts cost in the potential. Band edges are those of the unstrained bulk crystals in HSE06, plus any spin–orbit shift from r²SCAN in VASP, lined up by the atoms' potentials in each slab's middle, and followed to the interface along any field there.", "check_against_measurements": {"summary": "The barriers were compared with published measurements on 249 pairs, whatever face was measured and with a pair's two barriers related by its measured gap, and were 0.45 eV off for electrons and 0.53 for holes (root mean square), with the largest misses on wide gaps. Their differences between two substrates under one metal beat predicting none, though for electrons only narrowly without the gaps of over 5 eV, but those between two metals on one substrate didn't: they were 0.44 eV off against 0.38, though 70% of those measured at 0.2 eV or more had the right sign. The works were compared with those of 62 pairs, mostly from liquid drops on ceramics or glass and then raised by 28% (the median by which the solid metals' calculated surface energies exceed their liquids' measured surface tensions), and were 0.76 J/m² too high on average, most of all on nitrides, SiC and diamond, and their differences were worse than predicting none (1.04 against 0.54 J/m²). The dipole is unchecked. Where two metals' barriers were calculated to differ by 0.65 eV or more, the measured difference was typically a third of that, so a ranking of metals is the calculation's, and may not hold in real contacts. The 25 electron barriers that were calculated at 0.6 eV or less, with 1.5 eV or more for holes, were 0.5 eV too low on average. About a fifth of the library was added after this comparison: most of its magnets, ordered alloys and semimetals, every crystal of over 24 atoms, and those with Pr, Nd or a noble gas. Eleven electron barriers with those metals, seven of them Cr's, were then 0.77 eV off, or 0.43 without Cr on BN, which was 2.2 eV too low. Three more were stopped unfinished.", "properties": {"electron barrier": {"bar": "missed, with an error in a change of substrate of 0.63 eV, against a bar of 0.40 and 1.31 for predicting no change", "least_change_taken_as_resolved": "0.65 eV"}, "hole barrier": {"bar": "missed, with an error in a change of substrate of 0.80 eV, against a bar of 0.40 and 1.71 for predicting no change", "least_change_taken_as_resolved": "0.8 eV"}}, "failed": {"a barrier's change between two metals on one substrate": "an error of 0.44 eV, against a bar of 0.40 and 0.38 for predicting no change", "work of separation": "an error in a change of 1.04 J/m², against a bar of 0.45 and 0.54 for predicting no change"}}, "warnings": ["Spin–orbit coupling may close or invert Cu₂HgSiTe₄'s gap, which these edges don't allow for, so they may be out by a few tenths of an eV.", "Nothing tests whether the two crystals would react, or whether this interface could be grown. Other faces, endings or oxygen contents can give very different values."], "caution": "Some of these results are doubtful; see the notes after them.", "substrate": {"formula": "Cu2HgSiTe4", "space_group": "I-42m", "lattice_lengths_A": [6.121, 6.121, 11.793], "face": "(110)", "cells_in_the_ending": 1, "outer_planes_before_relaxing": "CuTe, HgSiTe₂ at 2.2 Å", "hse06_gap_eV": 0.69, "spin_orbit_coupling_included": true, "bare_ionisation_energy_eV": 5.5, "bare_electron_affinity_eV": 4.8}, "film": {"formula": "Co", "space_group": "P6_3/mmc", "lattice_lengths_A": [2.466, 2.466, 4.003], "face": "(10-11)", "cells_in_the_ending": 1, "outer_planes_before_relaxing": "Co, Co at 0.3 Å, Co at 1.9 Å, Co at 2.2 Å", "bare_work_function_eV": 5.11}, "fit": "5 cells of Co(10-11) on 1 of Cu₂HgSiTe₄(110), with [4-51-3] along [1-11], in 51.0 Å² and 118 atoms; the film is strained by −4.4% and −4.6% in the plane and +4.9% along its normal", "values": {"electron_barrier_eV": 0.27, "hole_barrier_eV": 0.42, "work_of_separation_J_per_m2": 1.79, "shortest_distance_across_A": 2.45, "interface_dipole_eV": 0.03}, "standard_errors": {}, "definitions": {"electron_barrier_eV": "The substrate's conduction edge less the Fermi level.", "hole_barrier_eV": "The Fermi level less the substrate's valence edge.", "work_of_separation_J_per_m2": "The energy to part the interface into two relaxed slabs, with the film still strained.", "shortest_distance_across_A": "The shortest distance between an atom of the substrate and one of the film.", "interface_dipole_eV": "How far joining raises the film's levels against the substrate's, from where a common vacuum level puts them."}, "search": ["the learned potential PET-MAD, with D3's dispersion, relaxed 32 placings, and has a work of separation of 2.15 J/m² for this one", "Cu₂HgSiTe₄ ends, before relaxing and in one cell of its face, in CuTe, HgSiTe₂ at 2.2 Å", "Co ends, before relaxing and in one cell of its face, in Co, Co at 0.3 Å, Co at 1.9 Å, Co at 2.2 Å", "the potential has no spin, and was given Ni in place of Co", "in the search, ferromagnetic Co kept its bulk's structure throughout"], "other_endings": [], "bonding": "shortest distance across 2.45 Å (Co–Cu, the film's atom first); contacts within 1.17 times their covalent radii and 0.7 Å of both atoms' shortest: Co–Cu 7.8 per nm² at 2.45–2.58 Å, Co–Te 11.8 per nm² at 2.55–2.95 Å, Co–Hg 7.8 per nm² at 2.78–2.91 Å", "structure": {"cell_A": [[7.315, 0.0, 0.0], [-2.192, 6.979, 0.0], [0.0, 0.0, 51.84]], "symbols": "Cu Te Hg Si Te Te Te Cu Cu Te Hg Si Te Te Te Cu Cu Te Hg Si Te Te Te Cu Cu Te Hg Si Te Te Te Cu Cu Te Hg Si Te Te Te Cu Cu Te Hg Si Te Te Te Cu Co Co Co Co Co Co Co Co Co Co Co Co Co Co Co Co Co Co Co Co Co Co Co Co Co Co Co Co Co Co Co Co Co Co Co Co Co Co Co Co Co Co Co Co Co Co Co Co Co Co Co Co Co Co Co Co Co Co Co Co Co Co Co Co Co Co Co Co Co Co", "substrate_atoms": 48, "positions_from_the_learned_potential_A": [[4.27, 0.5, 7.35], [6.48, 0.96, 6.5], [3.09, 3.5, 9.28], [7.29, 0.02, 8.62], [2.43, 0.74, 8.92], [5.5, 4.48, 8.47], [6.08, 0.94, 10.7], [6.08, 3.53, 10.8], [1.55, 6.95, 10.98], [1.23, 4.42, 11.14], [0.0, 0.0, 13.09], [2.56, 3.49, 13.09], [5.02, 4.14, 13.09], [2.68, 0.95, 13.09], [1.27, 4.43, 15.07], [3.66, 0.0, 15.25], [6.22, 3.49, 15.25], [6.03, 0.95, 15.43], [2.56, 3.49, 17.42], [0.0, 0.0, 17.42], [2.46, 0.65, 17.42], [5.24, 4.43, 17.42], [6.03, 0.95, 19.4], [6.22, 3.49, 19.58], [1.47, 6.98, 19.58], [1.27, 4.43, 19.76], [0.0, 0.0, 21.75], [2.56, 3.49, 21.75], [5.02, 4.14, 21.75], [2.68, 0.95, 21.75], [1.27, 4.43, 23.73], [3.66, 0.0, 23.91], [-1.1, 3.49, 23.91], [6.03, 0.95, 24.09], [2.56, 3.49, 26.07], [0.0, 0.0, 26.07], [2.46, 0.65, 26.07], [5.24, 4.43, 26.07], [6.13, 0.87, 28.22], [6.16, 3.44, 28.28], [3.68, 0.1, 28.29], [1.17, 4.52, 28.17], [6.8, 0.43, 31.18], [2.61, 3.48, 29.98], [4.95, 4.32, 30.48], [2.6, 1.01, 30.57], [1.02, 4.75, 31.52], [4.79, 2.0, 31.56], [3.19, 5.74, 45.34], [1.05, 4.83, 45.01], [1.2, 3.03, 43.36], [2.57, 4.9, 43.03], [0.81, 4.5, 41.38], [2.19, 6.37, 41.06], [2.33, 4.58, 39.41], [3.71, 6.45, 39.08], [1.95, 6.05, 37.43], [1.71, 3.73, 37.1], [3.47, 6.12, 35.45], [1.33, 5.2, 35.12], [1.47, 3.41, 33.48], [2.85, 5.28, 33.15], [5.09, 4.35, 45.34], [2.96, 3.43, 45.01], [3.1, 1.63, 43.36], [4.47, 3.51, 43.03], [2.72, 3.1, 41.38], [4.09, 4.98, 41.06], [4.23, 3.18, 39.41], [5.61, 5.05, 39.08], [3.85, 4.65, 37.43], [3.62, 2.34, 37.1], [5.37, 4.73, 35.45], [3.23, 3.81, 35.12], [3.38, 2.01, 33.48], [4.75, 3.88, 33.15], [-0.32, 2.95, 45.34], [4.86, 2.04, 45.01], [5.0, 0.24, 43.36], [6.38, 2.11, 43.03], [4.62, 1.71, 41.38], [5.99, 3.58, 41.06], [6.14, 1.78, 39.41], [0.2, 3.66, 39.08], [5.75, 3.26, 37.43], [5.52, 0.94, 37.1], [-0.04, 3.33, 35.45], [5.13, 2.41, 35.12], [5.28, 0.61, 33.48], [-0.66, 2.49, 33.15], [3.48, 0.16, 45.34], [-0.85, 6.22, 45.01], [-0.7, 4.42, 43.36], [0.67, 6.3, 43.03], [-1.09, 5.9, 41.38], [2.48, 0.79, 41.06], [0.43, 5.97, 39.41], [4.0, 0.87, 39.08], [2.24, 0.46, 37.43], [-0.19, 5.13, 37.1], [3.76, 0.54, 35.45], [-0.57, 6.6, 35.12], [-0.43, 4.8, 33.48], [0.95, 6.68, 33.15], [1.58, 1.56, 45.34], [6.76, 0.64, 45.01], [4.71, 5.82, 43.36], [0.96, 0.72, 43.03], [6.52, 0.31, 41.38], [0.58, 2.19, 41.06], [0.72, 0.39, 39.41], [2.1, 2.26, 39.08], [0.34, 1.86, 37.43], [5.23, 6.52, 37.1], [1.86, 1.94, 35.45], [-0.28, 1.02, 35.12], [4.99, 6.2, 33.48], [1.24, 1.09, 33.15]], "relaxed_positions_A": [[4.27, 0.5, 7.35], [6.48, 0.96, 6.5], [3.09, 3.5, 9.28], [7.29, 0.02, 8.62], [2.43, 0.74, 8.92], [5.5, 4.48, 8.47], [6.08, 0.94, 10.7], [6.08, 3.53, 10.8], [1.55, 6.95, 10.98], [1.23, 4.42, 11.14], [0.0, 0.0, 13.09], [2.56, 3.49, 13.09], [5.02, 4.14, 13.09], [2.68, 0.95, 13.09], [1.27, 4.43, 15.07], [3.66, 0.0, 15.25], [6.22, 3.49, 15.25], [6.03, 0.95, 15.43], [2.56, 3.49, 17.42], [0.0, 0.0, 17.42], [2.46, 0.65, 17.42], [5.24, 4.43, 17.42], [6.03, 0.95, 19.4], [6.22, 3.49, 19.58], [1.47, 6.98, 19.58], [1.27, 4.43, 19.76], [0.0, 0.0, 21.75], [2.56, 3.49, 21.75], [5.02, 4.14, 21.75], [2.68, 0.95, 21.75], [1.27, 4.43, 23.73], [3.66, 0.0, 23.91], [-1.1, 3.49, 23.91], [6.03, 0.95, 24.09], [2.56, 3.49, 26.07], [0.0, 0.0, 26.07], [2.46, 0.65, 26.07], [5.24, 4.43, 26.07], [6.11, 0.89, 28.17], [6.16, 3.44, 28.23], [3.68, 0.07, 28.24], [1.16, 4.52, 28.14], [6.72, 0.4, 31.1], [2.59, 3.51, 29.94], [4.95, 4.32, 30.35], [2.59, 1.01, 30.45], [0.97, 4.69, 31.52], [4.72, 2.02, 31.57], [3.2, 5.74, 45.35], [1.06, 4.82, 45.02], [1.2, 3.02, 43.38], [2.58, 4.9, 43.05], [0.82, 4.5, 41.4], [2.19, 6.37, 41.07], [2.34, 4.57, 39.42], [3.71, 6.44, 39.09], [1.96, 6.05, 37.44], [1.71, 3.71, 37.15], [3.49, 6.13, 35.48], [1.34, 5.21, 35.24], [1.5, 3.4, 33.65], [2.88, 5.26, 33.27], [5.1, 4.34, 45.35], [2.96, 3.43, 45.02], [3.1, 1.63, 43.38], [4.48, 3.5, 43.05], [2.72, 3.1, 41.4], [4.1, 4.97, 41.07], [4.24, 3.17, 39.42], [5.61, 5.05, 39.09], [3.86, 4.65, 37.46], [3.61, 2.31, 37.14], [5.37, 4.74, 35.49], [3.24, 3.8, 35.23], [3.37, 2.04, 33.61], [4.72, 3.89, 33.16], [-0.32, 2.95, 45.35], [4.86, 2.03, 45.02], [5.0, 0.23, 43.38], [6.38, 2.11, 43.05], [4.62, 1.7, 41.4], [6.0, 3.58, 41.07], [6.14, 1.78, 39.42], [0.2, 3.65, 39.09], [5.75, 3.25, 37.44], [5.51, 0.93, 37.15], [-0.04, 3.33, 35.5], [5.15, 2.42, 35.17], [5.34, 0.64, 33.51], [-0.61, 2.46, 33.15], [3.49, 0.16, 45.35], [-0.84, 6.22, 45.02], [-0.7, 4.42, 43.38], [0.68, 6.29, 43.05], [-1.08, 5.89, 41.4], [2.48, 0.79, 41.07], [0.44, 5.97, 39.42], [4.0, 0.86, 39.09], [2.25, 0.46, 37.44], [-0.2, 5.11, 37.15], [3.79, 0.55, 35.45], [-0.56, 6.61, 35.18], [-0.45, 4.79, 33.65], [0.97, 6.7, 33.21], [1.58, 1.55, 45.35], [6.76, 0.63, 45.02], [4.71, 5.82, 43.38], [0.97, 0.71, 43.05], [6.52, 0.31, 41.4], [0.58, 2.18, 41.07], [0.73, 0.38, 39.42], [2.1, 2.26, 39.09], [0.35, 1.86, 37.45], [5.22, 6.51, 37.15], [1.86, 1.92, 35.48], [-0.27, 1.02, 35.2], [5.03, 6.24, 33.58], [1.25, 1.06, 33.07]], "largest_force_eV_per_A": 0.069}, "notes_on_the_results": {"known_limit": "An outer plane is only partly filled on Cu₂HgSiTe₄(110) (which keeps CuTe of a plane of Cu₂Te₂). Such a face's bare levels may be far from a real surface's, and so may the line-up where the crystals hardly bond. The crystals have begun to react or mix, which the values include, where atoms have lost at least half of their shortest bonds to their own crystal and are bonded to the other: 1 Te of Cu₂HgSiTe₄ (from Cu to Co). Against measurements of liquid metals on crystals with a gap, this method's works of separation did worse than predicting no change. They are those of ideal, clean faces, and can be many times the measured ones, above all on diamond, SiC and nitrides. Our DFT code often warns that a k-mesh, which is shifted off Γ, lacks the crystal's symmetry. For 107 bulk crystals with that warning, the HSE06 gaps were within 0.1 eV of VASP's. Its effect on the slabs is untested.", "warnings": ["The interface has rearranged, moving an atom of Cu in Cu₂HgSiTe₄ by 2.3 Å. The work includes that, and another search could end elsewhere."]}, "run_times": ["structure search with the learned potential PET-MAD and D3 (118 atoms): 229 s on 16 vCPUs (AMD EPYC).", "r²SCAN+rVV10 potentials and edges of a bulk crystal in our DFT code (8 atoms): 10 s on 16 vCPUs (AMD EPYC).", "HSE06 band edges of a bulk crystal in our DFT code (8 atoms): 24 s on 16 vCPUs (AMD EPYC).", "r²SCAN+rVV10 relaxation of a slab in our DFT code, 3 runs (48 to 118 atoms): 52 to 886 s each on 16 vCPUs (AMD EPYC).", "r²SCAN+rVV10 single point of a slab in our DFT code (118 atoms): 878 s on 60 vCPUs (Intel Xeon).", "r²SCAN+rVV10 single point of a slab in our DFT code, 2 runs (48 to 70 atoms): 428 to 537 s each on 16 vCPUs (AMD EPYC)."]}